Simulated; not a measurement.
{"material": "Fm-3m PbSe(111) on P-3c1 Mg₄Nb₂O₉(0001)", "family": "junctions of semiconductors and insulators", "design": {"substrate": "Mg4Nb2O9", "film": "PbSe", "fit": 1}, "method": "One abrupt interface between two stoichiometric slabs in vacuum, at 0 K, with the film strained to the substrate. Indices are on the axes of each space group's standard setting. Each crystal was relaxed beforehand in r²SCAN+rVV10 in VASP. The learned potential PET-MAD ranked its faces and endings, and with D3 chose the arrangement, and but for magnetic metals and some other magnets set the film's thinning and inner displacements and each slab's far face, which DFT holds as they are. r²SCAN+rVV10 in our DFT code (PAW, 480 eV, dipole correction) relaxed up to 6 Å on each side of the interface, and the same atoms of each slab alone, for up to three pairs of endings. The values are those of the pair with the highest work of separation less the cost of its two cuts, which is the potential's less what the bare slabs gain in DFT. Band edges are those of the unstrained bulk crystals in HSE06, plus any spin–orbit shift, lined up by the atoms' potentials in each slab's middle, and followed to the interface along any field there. The spin–orbit shifts of PbSe are HSE06's own, on that build. They're how far the whole zone's edges move, against the mean potential, when the coupling is turned on. The spin–orbit shifts of Mg₄Nb₂O₉ are from r²SCAN in VASP.", "check_against_measurements": {"summary": "The valence offsets were compared with published measurements on 103 pairs, whatever face was measured, and the conduction offsets on 40, many of them derived from measured gaps. They were 0.91 and 0.93 eV off (root mean square). Half of the valence offsets were within 0.38 eV, but 19 missed by over 1 eV, and the worst by 3.9 eV. Sorted afterwards, those with a face that is said to be made neutral by a partly filled plane, or with a warning of a field, did no better than predicting no change, and those with a gap of over 6 eV were about 1.2 eV off. The work and the dipole are unchecked. About a fifth of the library was added after this comparison: most of its magnets, ordered alloys and semimetals, every crystal of over 24 atoms, and those with Pr, Nd or a noble gas.", "properties": {"valence offset": {"bar": "missed, with a mean error in a change of 0.92 eV, against a bar of 0.35 and 1.76 for predicting no change", "least_change_taken_as_resolved": "0.95 eV"}, "conduction offset": {"bar": "missed, with a mean error in a change of 0.70 eV, against a bar of 0.35 and 1.42 for predicting no change", "least_change_taken_as_resolved": "0.95 eV"}}}, "known_limit": "Our DFT code often warns that a k-mesh, which is shifted off Γ, lacks the crystal's symmetry. For 107 bulk crystals with that warning, the HSE06 gaps were within 0.1 eV of VASP's. Its effect on the slabs is untested.", "warnings": ["Only those faces of Mg₄Nb₂O₉ that have small cells were tried, so it may have one of lower energy.", "Nothing tests how far the two crystals would react in time, or whether this interface could be grown. Other faces, endings or oxygen contents can give very different values."], "caution": "Some of these results are doubtful; see the notes after them.", "substrate": {"formula": "Mg4Nb2O9", "space_group": "P-3c1", "lattice_lengths_A": [5.138, 5.138, 13.939], "face": "(0001)", "cells_in_the_ending": 1, "outer_planes_before_relaxing": "Mg, O₃ at 0.9 Å, Nb at 1.7 Å, Mg at 2.4 Å", "on_the_relaxed_bare_face": "each element's outermost atom lies at a depth of 0.0 Å for Mg, 0.4 Å for O and 1.2 Å for Nb", "hse06_gap_eV": 5.25, "r2scan_rvv10_gap_without_spin_orbit_coupling_eV": 4.14, "spin_orbit_coupling_included": true, "bare_ionisation_energy_eV": 7.07, "bare_electron_affinity_eV": 1.82}, "film": {"formula": "PbSe", "space_group": "Fm-3m", "lattice_lengths_A": [6.145, 6.145, 6.145], "face": "(111)", "cells_in_the_ending": 2, "outer_planes_before_relaxing": "Pb, Se₂ at 1.8 Å", "on_the_relaxed_bare_face": "each element's outermost atom lies at a depth of 0.0 Å for Pb and 1.3 Å for Se", "note": "The lattice lengths are the unstrained crystal's, and the bare levels the strained film's.", "hse06_gap_eV": 0.15, "r2scan_rvv10_gap_without_spin_orbit_coupling_eV": 0.57, "spin_orbit_coupling_included": true, "bare_ionisation_energy_eV": 4.14, "bare_electron_affinity_eV": 3.99}, "fit": "4 cells of PbSe(111) on 3 of Mg₄Nb₂O₉(0001), with [1-10] along [1-100], in 68.6 Å² and 191 atoms; the film is strained by +2.4% and +2.4% in the plane and −3.0% along its normal", "values": {"valence_offset_eV": 3.66, "conduction_offset_eV": -1.43, "work_of_separation_J_per_m2": 0.78, "shortest_distance_across_A": 2.59, "interface_dipole_eV": 0.73, "alignment": "straddling (type I), with the lower conduction edge in PbSe and the higher valence edge in PbSe"}, "standard_errors": {}, "definitions": {"valence_offset_eV": "The film's valence edge less the substrate's.", "conduction_offset_eV": "The film's conduction edge less the substrate's.", "work_of_separation_J_per_m2": "The energy to part the interface into two relaxed slabs, with the film still strained.", "shortest_distance_across_A": "The shortest distance between an atom of the substrate and one of the film.", "interface_dipole_eV": "How far joining raises the film's levels against the substrate's, from where a common vacuum level puts them."}, "search": ["the learned potential PET-MAD, with D3's dispersion, relaxed 32 placings, and has a work of separation of 0.82 J/m² for this one", "Mg₄Nb₂O₉ ends, before relaxing and in one cell of its face, in Mg, O₃ at 0.9 Å, Nb at 1.7 Å, Mg at 2.4 Å", "PbSe(111) is made neutral by a partly filled outer plane, and ends, before relaxing and in 2 cells of its face, in Pb, Se₂ at 1.8 Å"], "other_endings": [], "bonding": "shortest distance across 2.59 Å (Pb–O, the film's atom first); contacts within 1.17 times their covalent radii and 0.7 Å of both atoms' shortest: Se–Mg 2.9 per nm² at 2.61–2.63 Å", "structure": {"cell_A": [[0.0, 8.899, 0.0], [-7.707, -4.449, 0.0], [0.0, 0.0, 57.6]], "symbols": "Mg O O O Nb Mg O O O Mg Nb O O O Mg Mg O O O Nb Mg O O O Mg Nb O O O Mg Mg O O O Nb Mg O O O Mg Nb O O O Mg Mg O O O Nb Mg O O O Mg Nb O O O Mg Mg O O O Nb Mg O O O Mg Nb O O O Mg Mg O O O Nb Mg O O O Mg Nb O O O Mg Mg O O O Nb Mg O O O Mg Nb O O O Mg Mg O O O Nb Mg O O O Mg Nb O O O Mg Mg O O O Nb Mg O O O Mg Nb O O O Mg Pb Se Se Pb Pb Se Se Pb Pb Se Se Pb Pb Se Se Pb Pb Se Se Pb Pb Se Se Pb Pb Se Se Pb Pb Se Se Pb Pb Se Se Pb Pb Se Se Pb Pb Se Se Pb Pb Se Se Pb Pb Se Se Pb Pb Se Se Pb", "substrate_atoms": 135, "positions_from_the_learned_potential_A": [[-5.14, 2.96, 6.53], [-0.95, 1.39, 6.88], [-3.46, 0.13, 6.88], [-3.3, 2.92, 6.88], [-5.14, -0.0, 7.7], [-2.57, 1.48, 8.27], [-6.95, 3.15, 9.2], [-4.39, 1.3, 9.2], [-1.51, -0.01, 9.2], [-5.14, 2.97, 10.06], [-5.14, -0.0, 10.71], [-3.54, 3.03, 11.52], [-5.99, 4.32, 11.52], [-5.88, 1.55, 11.52], [-2.57, 1.48, 12.47], [-5.14, 2.97, 12.92], [-4.17, 1.42, 13.87], [-1.72, 0.13, 13.87], [-1.82, 2.9, 13.87], [-5.14, -0.0, 14.67], [-2.57, 1.48, 15.36], [-5.88, 1.29, 16.18], [-3.31, 3.16, 16.18], [-3.65, 0.0, 16.18], [-5.14, 2.97, 17.0], [-5.14, -0.0, 17.69], [-6.74, 3.03, 18.49], [-4.28, 4.32, 18.49], [-4.39, 1.55, 18.49], [-2.57, 1.48, 19.44], [-5.14, 2.97, 19.89], [-0.97, 1.42, 20.84], [-3.42, 0.13, 20.84], [-3.32, 2.9, 20.84], [-5.12, 0.0, 21.66], [-2.57, 1.49, 22.34], [-7.0, 3.06, 23.19], [-4.4, 1.3, 23.16], [-1.5, 0.01, 23.16], [-5.16, 2.99, 24.1], [-5.06, 0.02, 24.71], [-3.52, 2.99, 25.48], [-6.05, 4.38, 25.4], [-5.95, 1.5, 25.44], [-2.61, 1.51, 26.4], [-0.0, 2.96, 6.53], [-3.52, 5.84, 6.88], [-6.03, 4.58, 6.88], [-5.87, -1.52, 6.88], [-0.0, 8.9, 7.7], [-5.14, 5.93, 8.27], [-1.81, 3.15, 9.2], [-6.96, -3.14, 9.2], [-4.07, 4.44, 9.2], [-0.0, 2.97, 10.06], [-7.71, 4.45, 10.71], [-6.11, -1.42, 11.52], [-0.85, 4.32, 11.52], [-0.75, 1.55, 11.52], [-5.14, -2.97, 12.47], [-0.0, 2.97, 12.92], [-6.74, -3.03, 13.87], [-4.28, 4.58, 13.87], [-4.39, -1.55, 13.87], [0.0, 0.0, 14.67], [-5.14, -2.97, 15.36], [-0.75, 1.29, 16.18], [-5.88, -1.29, 16.18], [-6.22, 4.45, 16.18], [-0.0, 2.97, 17.0], [0.0, 0.0, 17.69], [-1.6, 3.03, 18.49], [-6.85, -0.13, 18.49], [-6.96, -2.9, 18.49], [-5.14, -2.97, 19.44], [-0.0, 2.97, 19.89], [-3.54, 5.87, 20.84], [-5.99, 4.58, 20.84], [-5.88, -1.55, 20.84], [-0.0, 0.01, 21.65], [-5.13, -2.96, 22.32], [-1.82, 3.16, 23.14], [-6.98, -3.15, 23.14], [-4.04, 4.46, 23.15], [-7.69, -1.46, 24.05], [-0.07, 0.1, 24.66], [-6.01, -1.44, 25.47], [-0.85, 4.34, 25.43], [-0.8, 1.56, 25.57], [-5.09, 5.88, 26.21], [-2.57, 7.41, 6.53], [-6.09, 1.39, 6.88], [-0.89, 4.58, 6.88], [-0.73, 7.37, 6.88], [-2.57, 4.45, 7.7], [-0.0, 5.93, 8.27], [-4.38, -1.3, 9.2], [-1.83, 5.75, 9.2], [-6.64, -0.01, 9.2], [-2.57, -1.48, 10.06], [-2.57, 4.45, 10.71], [-0.97, 7.48, 11.52], [-3.42, -0.13, 11.52], [-3.32, 6.0, 11.52], [-0.0, 5.93, 12.47], [-2.57, 7.42, 12.92], [-1.6, 5.87, 13.87], [-6.85, 0.13, 13.87], [-6.96, 2.9, 13.87], [-2.57, 4.45, 14.67], [-0.0, 5.93, 15.36], [-3.31, 5.74, 16.18], [-0.75, 7.61, 16.18], [-1.08, 4.45, 16.18], [-2.57, 7.42, 17.0], [-2.57, 4.45, 17.69], [-4.17, -1.42, 18.49], [-1.72, -0.13, 18.49], [-1.82, 6.0, 18.49], [-0.0, 5.93, 19.44], [-2.57, 7.42, 19.89], [-6.11, 1.42, 20.84], [-0.85, 4.58, 20.84], [-0.75, 7.35, 20.84], [-2.58, 4.43, 21.66], [-0.0, 5.93, 22.09], [-4.41, -1.27, 23.17], [-1.69, 5.77, 23.23], [-6.71, 0.1, 23.21], [-2.58, 7.41, 24.15], [-2.61, 4.39, 24.7], [-0.87, 7.5, 25.44], [-3.41, -0.04, 25.52], [-3.34, 5.94, 25.43], [-0.02, 5.93, 24.61], [-0.51, 0.75, 51.07], [-5.91, 5.2, 49.59], [-1.77, 7.42, 49.71], [-3.19, 0.75, 47.85], [-7.01, 2.97, 47.95], [-0.74, 0.75, 46.14], [-4.42, 2.97, 46.2], [-5.79, 5.2, 44.45], [-1.93, 7.42, 44.45], [-3.22, 0.75, 42.73], [-7.07, 2.97, 42.73], [-0.65, 0.75, 41.01], [-4.5, 2.97, 41.01], [-5.79, 5.2, 39.28], [-1.93, 7.42, 39.28], [-3.22, 0.75, 37.56], [-7.07, 2.97, 37.56], [-0.65, 0.75, 35.84], [-4.5, 2.97, 35.84], [-5.79, 5.2, 34.12], [-1.93, 7.42, 34.12], [-3.23, 0.81, 32.36], [-7.1, 2.91, 32.43], [-0.81, 0.73, 30.52], [-4.45, 2.94, 30.69], [-5.83, 5.49, 28.68], [-1.8, 7.4, 28.99], [-6.95, 2.96, 27.61], [-0.51, 5.2, 51.07], [-5.91, 0.75, 49.59], [-1.77, 2.97, 49.71], [-3.19, 5.2, 47.85], [-7.01, -1.48, 47.95], [-0.74, 5.2, 46.14], [-4.42, -1.48, 46.2], [-5.79, 0.75, 44.45], [-1.93, 2.97, 44.45], [-3.22, 5.2, 42.73], [-7.07, -1.47, 42.73], [-0.65, 5.2, 41.01], [-4.5, -1.47, 41.01], [-5.79, 0.75, 39.28], [-1.93, 2.97, 39.28], [-3.22, 5.2, 37.56], [-7.07, -1.47, 37.56], [-0.65, 5.2, 35.84], [-4.5, -1.47, 35.84], [-5.79, 0.75, 34.12], [-1.93, 2.97, 34.12], [-3.24, 5.22, 32.46], [-6.98, -1.48, 32.47], [-0.66, 5.35, 30.74], [-4.49, -1.49, 30.64], [-5.79, 0.78, 29.12], [-2.24, 2.6, 28.76], [-7.48, -1.07, 27.51]], "relaxed_positions_A": [[-5.14, 2.96, 6.53], [-0.95, 1.39, 6.88], [-3.46, 0.13, 6.88], [-3.3, 2.92, 6.88], [-5.14, -0.0, 7.7], [-2.57, 1.48, 8.27], [-6.95, 3.15, 9.2], [-4.39, 1.3, 9.2], [-1.51, -0.01, 9.2], [-5.14, 2.97, 10.06], [-5.14, -0.0, 10.71], [-3.54, 3.03, 11.52], [-5.99, 4.32, 11.52], [-5.88, 1.55, 11.52], [-2.57, 1.48, 12.47], [-5.14, 2.97, 12.92], [-4.17, 1.42, 13.87], [-1.72, 0.13, 13.87], [-1.82, 2.9, 13.87], [-5.14, 0.0, 14.67], [-2.57, 1.48, 15.36], [-5.88, 1.29, 16.18], [-3.31, 3.16, 16.18], [-3.65, 0.0, 16.18], [-5.14, 2.97, 17.0], [-5.14, 0.0, 17.69], [-6.74, 3.03, 18.49], [-4.28, 4.32, 18.49], [-4.39, 1.55, 18.49], [-2.57, 1.48, 19.44], [-5.14, 2.97, 19.89], [-0.97, 1.42, 20.84], [-3.42, 0.13, 20.84], [-3.32, 2.9, 20.84], [-5.12, 0.0, 21.67], [-2.57, 1.49, 22.34], [-7.0, 3.06, 23.19], [-4.4, 1.3, 23.15], [-1.5, 0.01, 23.16], [-5.15, 2.98, 24.11], [-5.06, 0.01, 24.72], [-3.52, 2.98, 25.48], [-6.04, 4.38, 25.4], [-5.94, 1.49, 25.43], [-2.61, 1.51, 26.43], [-0.0, 2.96, 6.53], [-3.52, 5.84, 6.88], [-6.03, 4.58, 6.88], [-5.87, -1.52, 6.88], [-0.0, 8.9, 7.7], [-5.14, 5.93, 8.27], [-1.81, 3.15, 9.2], [-6.96, -3.14, 9.2], [-4.07, 4.44, 9.2], [-0.0, 2.97, 10.06], [-7.71, 4.45, 10.71], [-6.11, -1.42, 11.52], [-0.85, 4.32, 11.52], [-0.75, 1.55, 11.52], [-5.14, -2.97, 12.47], [0.0, 2.97, 12.92], [-6.74, -3.03, 13.87], [-4.28, 4.58, 13.87], [-4.39, -1.55, 13.87], [0.0, 0.0, 14.67], [-5.14, -2.97, 15.36], [-0.75, 1.29, 16.18], [-5.88, -1.29, 16.18], [-6.22, 4.45, 16.18], [0.0, 2.97, 17.0], [0.0, 0.0, 17.69], [-1.6, 3.03, 18.49], [-6.85, -0.13, 18.49], [-6.96, -2.9, 18.49], [-5.14, -2.97, 19.44], [0.0, 2.97, 19.89], [-3.54, 5.87, 20.84], [-5.99, 4.58, 20.84], [-5.88, -1.55, 20.84], [-0.0, 0.01, 21.66], [-5.13, -2.96, 22.33], [-1.81, 3.16, 23.14], [-6.98, -3.15, 23.14], [-4.04, 4.45, 23.15], [-7.69, -1.47, 24.07], [-0.06, 0.1, 24.68], [-6.01, -1.46, 25.46], [-0.86, 4.34, 25.43], [-0.8, 1.55, 25.58], [-5.08, 5.87, 26.23], [-2.57, 7.41, 6.53], [-6.09, 1.39, 6.88], [-0.89, 4.58, 6.88], [-0.73, 7.37, 6.88], [-2.57, 4.45, 7.7], [-0.0, 5.93, 8.27], [-4.38, -1.3, 9.2], [-1.83, 5.75, 9.2], [-6.64, -0.01, 9.2], [-2.57, -1.48, 10.06], [-2.57, 4.45, 10.71], [-0.97, 7.48, 11.52], [-3.42, -0.13, 11.52], [-3.32, 6.0, 11.52], [0.0, 5.93, 12.47], [-2.57, 7.42, 12.92], [-1.6, 5.87, 13.87], [-6.85, 0.13, 13.87], [-6.96, 2.9, 13.87], [-2.57, 4.45, 14.67], [0.0, 5.93, 15.36], [-3.31, 5.74, 16.18], [-0.75, 7.61, 16.18], [-1.08, 4.45, 16.18], [-2.57, 7.42, 17.0], [-2.57, 4.45, 17.69], [-4.17, -1.42, 18.49], [-1.72, -0.13, 18.49], [-1.82, 6.0, 18.49], [0.0, 5.93, 19.44], [-2.57, 7.42, 19.89], [-6.11, 1.42, 20.84], [-0.85, 4.58, 20.84], [-0.75, 7.35, 20.84], [-2.57, 4.43, 21.67], [0.0, 5.93, 22.1], [-4.4, -1.27, 23.17], [-1.69, 5.77, 23.23], [-6.71, 0.09, 23.21], [-2.57, 7.41, 24.16], [-2.6, 4.39, 24.71], [-0.88, 7.5, 25.42], [-3.4, -0.04, 25.52], [-3.34, 5.93, 25.43], [-0.02, 5.93, 24.62], [-0.53, 0.77, 51.11], [-5.93, 5.22, 49.63], [-1.78, 7.44, 49.75], [-3.21, 0.77, 47.89], [-7.03, 3.0, 48.0], [-0.75, 0.77, 46.18], [-4.43, 3.0, 46.25], [-5.8, 5.22, 44.49], [-1.95, 7.45, 44.49], [-3.23, 0.77, 42.77], [-7.09, 3.0, 42.77], [-0.66, 0.77, 41.05], [-4.52, 3.0, 41.05], [-5.8, 5.22, 39.33], [-1.95, 7.45, 39.33], [-3.23, 0.77, 37.61], [-7.09, 3.0, 37.61], [-0.66, 0.77, 35.89], [-4.52, 3.0, 35.89], [-5.8, 5.22, 34.17], [-1.95, 7.45, 34.17], [-3.25, 0.82, 32.39], [-7.12, 2.96, 32.43], [-0.85, 0.75, 30.56], [-4.48, 2.96, 30.73], [-5.84, 5.48, 28.71], [-1.85, 7.42, 29.0], [-7.01, 2.95, 27.66], [-0.53, 5.22, 51.11], [-5.93, 0.77, 49.63], [-1.78, 3.0, 49.75], [-3.21, 5.22, 47.89], [-7.03, -1.45, 48.0], [-0.75, 5.22, 46.18], [-4.43, -1.45, 46.25], [-5.8, 0.77, 44.49], [-1.95, 3.0, 44.49], [-3.23, 5.22, 42.77], [-7.09, -1.45, 42.77], [-0.66, 5.22, 41.05], [-4.52, -1.45, 41.05], [-5.8, 0.77, 39.33], [-1.95, 3.0, 39.33], [-3.23, 5.22, 37.61], [-7.09, -1.45, 37.61], [-0.66, 5.22, 35.89], [-4.52, -1.45, 35.89], [-5.8, 0.77, 34.17], [-1.95, 3.0, 34.17], [-3.25, 5.23, 32.48], [-7.01, -1.47, 32.46], [-0.67, 5.37, 30.77], [-4.52, -1.48, 30.7], [-5.78, 0.8, 29.13], [-2.25, 2.65, 28.77], [-7.47, -1.1, 27.57]], "largest_force_eV_per_A": 0.063}, "notes_on_the_results": {"warnings": ["PbSe's bare levels, and so the dipole, are those of its partly filled plane, and may be far from a real surface's. So may the line-up, where the crystals hardly bond.", "Spin–orbit coupling may close or invert PbSe's gap, so its edges may be out by a few tenths of an eV.", "The joined cell has rearranged, moving an atom of Mg in Mg₄Nb₂O₉ by 1.8 Å, and another search could end elsewhere.", "Alone, the slab of Mg₄Nb₂O₉ has rearranged, moving an atom of Mg by 1.6 Å, much as in the joined cell. Its bare levels are that slab's, and the work is measured against it.", "The comparison with measurements had no search of the whole zone, and took every spin–orbit shift from r²SCAN, so it doesn't test how the edges of PbSe are found here."]}, "run_times": ["structure search with the learned potential PET-MAD and D3 (191 atoms): 543 s on 16 vCPUs (AMD EPYC).", "r²SCAN+rVV10 potentials and edges of a bulk crystal in our DFT code, 2 runs (2 to 30 atoms): 4 to 8 s each on 16 vCPUs (AMD EPYC).", "HSE06 band edges of a bulk crystal in our DFT code (30 atoms): 11 s on 60 vCPUs (AMD EPYC).", "HSE06 band edges of a bulk crystal in our DFT code (2 atoms): 6 s on 16 vCPUs (AMD EPYC).", "r²SCAN+rVV10 relaxation of a slab in our DFT code, 3 runs (56 to 191 atoms): 67 to 471 s each on 16 vCPUs (AMD EPYC).", "r²SCAN+rVV10 single point of a slab in our DFT code, 3 runs (56 to 191 atoms): 63 to 527 s each on 16 vCPUs (AMD EPYC, Intel Xeon).", "HSE06 band edges of Mg₄Nb₂O₉, at listed points and over the zone, in our DFT code (30 atoms): 27 s on 16 vCPUs (AMD EPYC).", "HSE06 band edges of PbSe, at listed points and over the zone, in our DFT code (2 atoms): 9 s on 16 vCPUs (Intel Xeon).", "HSE06 band edges of PbSe over the zone, without and with spin–orbit coupling, each started from r²SCAN, in our DFT code (2 atoms): 41 s on 16 vCPUs (Intel Xeon)."]}